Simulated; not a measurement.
{"formula": "RaSrCuO3", "space_group": "C2/m", "property": "a calculation that gave no result", "of": {"calculation": "an absorption spectrum", "settings": {"gap": "HSE06", "wavelength": 589, "thickness": 500}}, "method": {"name": "an absorption spectrum, for the crystal as relaxed in r²SCAN", "program": "dft"}, "notes": ["The remaining notes are on the crystal's structure and ground state.", "Nearly all the compounds of Ra from which the hull is built are copies of like elements' compounds, so a missing competing phase is likelier than usual.", "r²SCAN can choose the wrong magnetic order, or give one to a crystal that really has none."], "caution": "The crystal's structure or ground state is in some doubt; see the notes after the results.", "structure": {"cell": {"a": 13.46, "b": 4.033, "c": 7.516, "beta": 105.79}, "sites": [["Ra", "4i", 0.1448, 0, 0.0765], ["Sr", "4i", 0.1462, 0, 0.569], ["Cu", "4i", 0.5012, 0, 0.2771], ["O", "4i", -0.0006, 0, 0.7235], ["O", "4i", 0.3524, 0, 0.1992], ["O", "4i", 0.3481, 0, 0.6561]], "relaxed_in": "r²SCAN", "starting_structure": "a guess, made by putting other elements into another crystal's structure, with its cell estimated from like compounds, by learned potentials and a fit to DFT's volumes"}, "ground_state": {"method": "r²SCAN", "program": "dft", "energy_above_hull_meV_per_atom": 16, "magnetic_order": "antiferromagnetic"}, "notes_on_the_results": {"notes": ["It was stopped before it finished.", "The remaining notes are on the crystal's structure and ground state.", "Without a U, the gap in r²SCAN of a compound with moments on an open d shell can be several times too narrow."]}, "run_times": {"this_calculation": ["r²SCAN single point with independent-particle optics, unfinished (24 atoms, 120 k-points, 120 empty bands, spin-polarised): 5.0 h on 16 vCPUs (Intel Xeon)."]}}